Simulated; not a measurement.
{"property": "nucleation of a metal on a surface: a small cluster, flat against heaped", "metal": "Sb", "atoms": 4, "substrate": "Ru(0001)", "series": ["Sb clusters on Ru(0001), by the number of atoms", "Clusters of 4 atoms on Ru(0001), by the metal", "Clusters of 4 Sb atoms, by the substrate"], "slab": "The slab was cut from the bulk crystal, and its lowest 32 atoms are held. Its cell has 64 atoms.", "method": "Plane-wave PAW DFT, with a dipole correction, a 3×3 k-mesh and 0.15 eV of Gaussian smearing, from which the energies are extrapolated to none. r²SCAN+rVV10 (cutoff 450 eV) chose the structures. RPBE (420 eV) and PBEsol (420 eV) relaxed those again wherever they give a value, with no wider search. Each of these has its own lattice constant, with r²SCAN+rVV10's c/a. In the DFT code each final energy had a search for lower electronic states with collinear spins, which doesn't try every magnetic order. There is no spin–orbit, zero-point or thermal term, and no vibrations were calculated. The free atom is in each method's lowest state, which needn't be the real atom's.", "search": "The learned potentials PET-MAD-S v1.6.0 and PET-OMat-S v1.0.0 (with D3) relaxed 200 random, grown and altered starts, and any that split or came within 4.3 Å of its periodic image was dropped. r²SCAN+rVV10 at 450 eV on a 2×2 k-mesh shifted off Γ began to relax 13 of their low structures, and went on with 5, of which 3 had the full settings. A potential also chose some of the relaxations' steps, but every structure here ends on DFT's own forces (at most 0.06 eV/Å, or 0.08 in the other relaxed methods).", "definitions": "A cluster is heaped if an atom sits on top of others, or stands over 1.2 Å above one and clearly further from the slab, so an upright one counts. Any other is called flat, and can be tilted, puckered or even three-dimensional. Either may be a saddle. One under which a bond of the slab has parted counts apart, as reacted. Reactions, alloying and defects weren't searched for. But for their difference, the energies are of the lower of flat and heaped, and a positive binding is a gain.", "known_errors": "This method missed our own marks against measurements. In r²SCAN+rVV10, dimers' binding on metals had a median error of 47% (0.09 eV; always guessing the measured median gives 34%), too strong in 6 of 14, with the right sign in 10 of 11 changes over 0.1 eV. Lone atoms' binding, nearly all on metals, had a median error of 26% (0.53 eV; always guessing the measured median gives 15%), too strong in 21 of 26, with the right sign in 48 of 62 changes over 0.1 eV. Whether the flat cluster of six is the lower gave the observed wetting in 50 of 59 pairs, and wrongly said 'wets' in 9 and 'does not wet' in 0, while guessing that metals alone are wetted gets 50. No nitride, silica or passivated face was among these. A search of twice the effort from another seed, on 25 random pairs of this sort, ended over 0.1 eV lower for 8 of 129 structures and as much higher for 1 (by at most 1.2 eV, or 11% of that one's binding against free atoms). It found 6 forms that the first hadn't, and missed 3. With a denser mesh (and a metal one layer thicker) or a wider sheet, the binding per atom of 12 clusters of four against free atoms moved by at most 0.09 eV (2%). Heaped less flat moved by at most 0.11 eV (10% of its mean size), but for one case whose new search missed the lowest heap, by 2.0 eV.", "doubts": ["Some of these results are doubtful; see the notes after them."], "energies_eV": {"heaped less flat, for the whole cluster (positive if flat is lower)": {"r²SCAN+rVV10": 3.45, "RPBE": 2.93, "PBEsol": 3.23}, "binding per atom, against lone adatoms": {"r²SCAN+rVV10": 0.02, "RPBE": 0.01, "PBEsol": 0.05}, "binding of the last atom, against a lone adatom": {"r²SCAN+rVV10": -0.05, "RPBE": -0.08, "PBEsol": 0.0}, "binding per atom, against free atoms": {"r²SCAN+rVV10": 4.73, "RPBE": 3.93, "PBEsol": 4.96}, "binding against two clusters, of 2 and 2 atoms": {"r²SCAN+rVV10": -0.01, "RPBE": -0.07, "PBEsol": 0.03}}, "agreement_on_the_sign": {"heaped less flat, for the whole cluster (positive if flat is lower)": "all 3 methods agree", "binding per atom, against lone adatoms": "too close to tell, as a value is within 0.04 eV of zero"}, "structures_in_r²SCAN+rVV10": {"surface_cell_ang": [[10.79, 0.0], [5.39, 9.34]], "flat": {"shape": "planar", "raised_atoms": 0, "distances_between_neighbours_ang": [3.17, 3.31, 3.33], "each_atom's_nearest_in_the_slab_ang": ["Ru 2.61, Ru 2.70, Ru 2.74", "Ru 2.63, Ru 2.69, Ru 2.69", "Ru 2.63, Ru 2.63, Ru 2.73", "Ru 2.60, Ru 2.62, Ru 2.80"], "heights_over_the_clean_slab's_highest_atom_but_H_ang": [2.2, 2.2, 2.15, 2.17], "largest_move_of_a_slab_atom_but_H_ang": 0.09, "bader_charge_e": 0.75, "atoms'_Hirshfeld_moments_muB": [0.0, 0.0, 0.0, 0.0], "moment_of_the_cell_muB": 0.0, "work_function_eV": 4.79, "binding_within_the_cluster_lifted_off_and_frozen_eV": 3.85, "binding_of_that_frozen_cluster_to_the_slab_eV": 15.08, "distance_to_its_periodic_image_ang": 4.7, "atoms_from_its_middle_ang": ["Sb -1.72 1.21 0.02", "Sb 1.01 -0.67 0.02", "Sb 3.82 1.11 -0.03", "Sb -3.10 -1.64 -0.01"], "nearest_slab_atoms_ang": ["Ru -4.47 -2.12 -2.18", "Ru -1.70 2.63 -2.17", "Ru -1.67 -2.14 -2.15", "Ru 5.07 0.22 -2.16", "Ru 3.69 2.65 -2.16", "Ru 0.99 -2.11 -2.18", "Ru 2.33 0.22 -2.14", "Ru -0.33 0.23 -2.13", "Ru -3.07 0.22 -2.10"]}, "heaped": {"shape": "three-dimensional", "raised_atoms": 1, "distances_between_neighbours_ang": [2.89, 2.89, 2.9, 3.3, 3.3, 3.3], "each_atom's_nearest_in_the_slab_ang": ["Ru 4.51", "Ru 2.56, Ru 2.70, Ru 2.70", "Ru 2.56, Ru 2.70, Ru 2.70", "Ru 2.56, Ru 2.70, Ru 2.71"], "heights_over_the_clean_slab's_highest_atom_but_H_ang": [4.36, 2.18, 2.18, 2.18], "largest_move_of_a_slab_atom_but_H_ang": 0.14, "bader_charge_e": 0.57, "atoms'_Hirshfeld_moments_muB": [0.0, 0.0, 0.0, 0.0], "moment_of_the_cell_muB": 0.0, "work_function_eV": 4.16, "binding_within_the_cluster_lifted_off_and_frozen_eV": 7.6, "binding_of_that_frozen_cluster_to_the_slab_eV": 7.88, "distance_to_its_periodic_image_ang": 7.5, "atoms_from_its_middle_ang": ["Sb 0.00 -0.01 1.63", "Sb -1.65 -0.95 -0.54", "Sb -0.01 1.91 -0.54", "Sb 1.65 -0.94 -0.55"], "nearest_slab_atoms_ang": ["Ru 2.77 -1.60 -2.75", "Ru -2.78 -1.60 -2.75", "Ru 0.00 3.21 -2.75", "Ru 1.38 0.80 -2.58", "Ru 0.00 -1.60 -2.58", "Ru -1.39 0.80 -2.58"]}}, "lone_adatom": {"binding_against_the_free_atom_eV": {"r²SCAN+rVV10": 4.71, "RPBE": 3.93, "PBEsol": 4.91}, "in_r²SCAN+rVV10": {"each_atom's_nearest_in_the_slab_ang": ["Ru 2.64, Ru 2.64, Ru 2.64"], "heights_over_the_clean_slab's_highest_atom_but_H_ang": [2.09], "largest_move_of_a_slab_atom_but_H_ang": 0.1, "bader_charge_e": 0.18, "atoms'_Hirshfeld_moments_muB": [0.0], "moment_of_the_cell_muB": 0.0, "work_function_eV": 5.04}}, "free_atom's_unpaired_electrons": {"r²SCAN+rVV10": 3.0, "RPBE": 3.0, "PBEsol": 3.0}, "clean_slab_in_r²SCAN+rVV10": {"work_function_eV": 5.15}, "other_runs": "Those of the lone adatom, the clean slab and the other references are in this pair's record of two atoms, and each smaller cluster's in its own.", "notes_on_the_results": {"doubts": ["With 4 Sb a learned potential gave a lower structure that came too near its periodic image, such as an endless chain, so a larger cell may hold a lower and longer shape."]}, "run_times": ["search for a cluster's structures on the learned potential PET-MAD-S v1.6.0 (68 atoms): 457 s on 8 vCPUs (AMD EPYC).", "search for a cluster's structures on the learned potential PET-OMat-S v1.0.0 (68 atoms): 280 s on 8 vCPUs (AMD EPYC).", "r²SCAN+rVV10 points of a first look at a cluster (first steps chosen on PET-MAD-S v1.6.0, corrected to them), in the DFT code, 6 runs (68 atoms): 72 to 143 s each on 8 vCPUs (AMD EPYC, AMD EPYC 9755, Intel Xeon).", "r²SCAN+rVV10 points of a first look at a cluster (first steps chosen on PET-OMat-S v1.0.0, corrected to them), in the DFT code, 7 runs (68 atoms): 78 to 350 s each on 8 vCPUs (AMD EPYC, AMD EPYC 9755, Intel Xeon).", "r²SCAN+rVV10 points that relax a cluster, with the search for lower states (first steps chosen on PET-OMat-S v1.0.0, corrected to them), in the DFT code, 2 runs (68 atoms): 1,103 to 2,034 s each on 16 vCPUs (AMD EPYC 9755, Intel Xeon).", "r²SCAN+rVV10 points that relax a cluster, with the search for lower states (first steps chosen on PET-MAD-S v1.6.0, corrected to them), in the DFT code (68 atoms): 1,044 s on 16 vCPUs (Intel Xeon).", "RPBE points that relax a cluster, with the search for lower states (first steps chosen on PET-OMat-S v1.0.0, corrected to them), in the DFT code (68 atoms): 378 s on 16 vCPUs (Intel Xeon 6975P-C).", "PBEsol points that relax a cluster, with the search for lower states (first steps chosen on PET-OMat-S v1.0.0, corrected to them), in the DFT code (68 atoms): 215 s on 16 vCPUs (AMD EPYC).", "r²SCAN+rVV10 single points of a cluster lifted off its slab, with the search for lower states, in the DFT code, 2 runs (4 atoms): 98 to 137 s each on 8 vCPUs (AMD EPYC 9755).", "RPBE points that relax a cluster, with the search for lower states (first steps chosen on PET-MAD-S v1.6.0, corrected to them), in the DFT code (68 atoms): 278 s on 16 vCPUs (AMD EPYC).", "PBEsol points that relax a cluster, with the search for lower states (first steps chosen on PET-MAD-S v1.6.0, corrected to them), in the DFT code (68 atoms): 224 s on 16 vCPUs (AMD EPYC)."]}